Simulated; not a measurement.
{"series": "Local modes of Mg_Si–v_C in 4H-SiC, by charge", "what_changes": "the charge", "about": "These values are gathered from the members' own records, and the series may have further members that aren't given here. A pair of members is compared in the methods that have both. The methods disagree on it if two put it in opposite orders, each by more than any stated margin, and it's otherwise too close to tell if one is within that margin. Signs are counted likewise. A percentage is null where the mean size is within the margin. Agreement between methods doesn't show that they're right.", "quantities": [{"quantity": "the harmonic wavenumber of the highest local vibrational mode of the defect's light atoms and their neighbours, in cm⁻¹", "methods_and_checks": ["Plane-wave PAW DFT in VASP, by finite displacements, in cells of 64 to 224 sites. Each method relaxes the defect itself, on one fixed lattice. A mode counts as local only outside the host's phonon bands, so a defect with none may still vibrate faster than one whose mode lies in a gap between them. Another method's value is for the mode that is highest in r²SCAN, though it may not be that method's own highest. It's r²SCAN's value times their ratio, which may be from a smaller cell or fewer k-points. A small v is a vacancy. For modes of heavier atoms, r²SCAN passed a check against 45 measured lines in semiconductors, with none in an oxide. It found no mode for one. Its harmonic values of the rest were 2.0% off on average and 9% at worst, and its changes between defects in one host were 8% off, with the right sign in 269 of the 270 that were over 3%. HSE06 was about 2% off, and PBEsol and RPBE 3 to 4% too low."], "members": [{"member": "-2", "note": "In r²SCAN it lies in the gap between the host's phonon bands, from 627 to 740 cm⁻¹. It's mostly a motion of the atoms about the light ones.", "r²SCAN": 700.0, "HSE06": 702.0, "PBEsol": 686.0, "RPBE": 690.0}, {"member": "-1", "note": "In r²SCAN it lies in the gap between the host's phonon bands, from 627 to 740 cm⁻¹. It's mostly a motion of the atoms about the light ones.", "r²SCAN": 701.0, "HSE06": 704.0, "PBEsol": 690.0, "RPBE": 694.0}, {"member": "0", "note": "In r²SCAN it lies in the gap between the host's phonon bands, from 627 to 740 cm⁻¹. It's mostly a motion of the atoms about the light ones.", "r²SCAN": 699.0, "HSE06": 701.0, "PBEsol": 683.0, "RPBE": 688.0}], "agreement": {"margin": 10.0, "all methods": {"on_each_member's_sign": {"agree": 3, "disagree": 0}, "on_each_pair's_order": {"agree": 0, "disagree": 0, "too_close_to_tell": 3}}, "HSE06 against r²SCAN": {"on_each_member's_sign": {"agree": 3, "disagree": 0}, "on_each_pair's_order": {"agree": 0, "disagree": 0, "too_close_to_tell": 3}, "mean_difference": 2.33, "mean_absolute_difference_as_percent_of_the_mean_size": 0.3, "mean_absolute_difference_in_changes_between_members_as_percent_of_their_mean_size": null}, "PBEsol against r²SCAN": {"on_each_member's_sign": {"agree": 3, "disagree": 0}, "on_each_pair's_order": {"agree": 0, "disagree": 0, "too_close_to_tell": 3}, "mean_difference": -13.7, "mean_absolute_difference_as_percent_of_the_mean_size": 2.0, "mean_absolute_difference_in_changes_between_members_as_percent_of_their_mean_size": null}, "RPBE against r²SCAN": {"on_each_member's_sign": {"agree": 3, "disagree": 0}, "on_each_pair's_order": {"agree": 0, "disagree": 0, "too_close_to_tell": 3}, "mean_difference": -9.33, "mean_absolute_difference_as_percent_of_the_mean_size": 1.3, "mean_absolute_difference_in_changes_between_members_as_percent_of_their_mean_size": null}}}]}